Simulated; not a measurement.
{"series": "Reactions of Ir(EtCp) in the gas: oxidative addition", "what_changes": "the other molecule", "about": "These values are gathered from the members' own records, and the series may have further members that aren't given here. A pair of members is compared in the methods that have both. The methods disagree on it if two put it in opposite orders, each by more than any stated margin, and it's otherwise too close to tell if one is within that margin. Signs are counted likewise. A percentage is null where the mean size is within the margin. Agreement between methods doesn't show that they're right.", "quantities": [{"quantity": "the reaction's enthalpy at 298 K, in kJ/mol", "methods_and_checks": ["Single points in def2-TZVPD in PySCF, on ωB97X-D3(BJ) structures (or in a few cases ωB97X-V's) that the learned potential OrbMol-v2 proposed, with harmonic thermal terms. Each is one reaction of free molecules in the gas, which was listed by rule, and the pair may react faster in another way. Against measurements on small molecules, ωB97M-V missed three of our five marks. Its reaction enthalpies are off by 7 kJ/mol on average (8%) in 27 cases with no transition metal, which passed, and by 20 (24%) in 14 with one, which missed. Its 16 rates of abstraction are off threefold on average, which passed. Its 12 other rates are off twentyfold, and their changes between like cases by 106%, which missed. The worst are its only two of transition metals: Ti(NMe2)4 with NH3 is ten million times too slow, for no known reason, and Fe(CO)4 with H2, which changes spin, 20,000 times too fast. Its 20 activation energies are off by 7 kJ/mol (42%), which missed. In that order CCSD(T), which lacks that Ti case, is off by 6%, 16%, elevenfold, eightfold and 21%. Four more cases have no calculated rate. Nearly all the rates are of silanes and germanes, and none is of Mo, W, Ru, Rh or Ir, nor of an exchange between centres, a silylation, an addition to an oxo or a transfer of O."], "members": [{"member": "Ir(EtCp) + CH3CH2I → Ir(C2H5)(EtCp)I (EtCp is ethylcyclopentadienyl, C7H9) (Ir(EtCp) as a triplet)", "note": "Its own record has doubts.", "ωB97M-V": -390.8, "PW6B95-D3(BJ)": -391.1, "PBE0-D3(BJ)": -393.9, "r²SCAN-D4": -387.3}, {"member": "Ir(EtCp) + CH3OH → IrH(CH3O)(EtCp) (EtCp is ethylcyclopentadienyl, C7H9) (Ir(EtCp) as a triplet)", "note": "Its own record has doubts.", "ωB97M-V": -270.2, "PW6B95-D3(BJ)": -271.5, "PBE0-D3(BJ)": -271.7, "r²SCAN-D4": -288.1}, {"member": "Ir(EtCp) + CH4 → IrH(EtCp)(CH3) (EtCp is ethylcyclopentadienyl, C7H9) (Ir(EtCp) as a triplet)", "note": "Its own record has doubts.", "ωB97M-V": -213.6, "PW6B95-D3(BJ)": -209.4, "PBE0-D3(BJ)": -216.4, "r²SCAN-D4": -218.7}, {"member": "Ir(EtCp) + Cl2 → Ir(EtCp)Cl2 (EtCp is ethylcyclopentadienyl, C7H9) (Ir(EtCp) as a triplet)", "note": "Its own record has doubts.", "ωB97M-V": -584.9, "PW6B95-D3(BJ)": -591.0, "PBE0-D3(BJ)": -593.9, "r²SCAN-D4": -605.3}, {"member": "Ir(EtCp) + GeH4 → IrH(EtCp)(GeH3) (EtCp is ethylcyclopentadienyl, C7H9) (Ir(EtCp) as a triplet)", "note": "Its own record has doubts.", "ωB97M-V": -304.9, "PW6B95-D3(BJ)": -303.7, "PBE0-D3(BJ)": -309.6, "r²SCAN-D4": -307.6}, {"member": "Ir(EtCp) + H2 → IrH2(EtCp) (EtCp is ethylcyclopentadienyl, C7H9) (Ir(EtCp) as a triplet)", "note": "Its own record has doubts.", "ωB97M-V": -263.4, "PW6B95-D3(BJ)": -257.4, "PBE0-D3(BJ)": -263.8, "r²SCAN-D4": -261.9}, {"member": "Ir(EtCp) + H2O → IrH(EtCp)(OH) (EtCp is ethylcyclopentadienyl, C7H9) (Ir(EtCp) as a triplet)", "note": "Its own record has doubts.", "ωB97M-V": -270.6, "PW6B95-D3(BJ)": -271.5, "PBE0-D3(BJ)": -271.5, "r²SCAN-D4": -285.5}, {"member": "Ir(EtCp) + HBr → IrH(EtCp)Br (EtCp is ethylcyclopentadienyl, C7H9) (Ir(EtCp) as a triplet)", "note": "Its own record has doubts.", "ωB97M-V": -363.8, "PW6B95-D3(BJ)": -368.0, "PBE0-D3(BJ)": -370.6, "r²SCAN-D4": -374.0}, {"member": "Ir(EtCp) + HCl → IrH(EtCp)Cl (EtCp is ethylcyclopentadienyl, C7H9) (Ir(EtCp) as a triplet)", "note": "Its own record has doubts.", "ωB97M-V": -344.0, "PW6B95-D3(BJ)": -347.5, "PBE0-D3(BJ)": -349.4, "r²SCAN-D4": -355.8}, {"member": "Ir(EtCp) + HI → IrH(EtCp)I (EtCp is ethylcyclopentadienyl, C7H9) (Ir(EtCp) as a triplet)", "note": "Its own record has doubts.", "ωB97M-V": -377.4, "PW6B95-D3(BJ)": -383.7, "PBE0-D3(BJ)": -387.3, "r²SCAN-D4": -388.3}, {"member": "Ir(EtCp) + N2H4 → Ir(EtCp)(NH2)2 (EtCp is ethylcyclopentadienyl, C7H9) (Ir(EtCp) as a triplet)", "note": "Its own record has doubts.", "ωB97M-V": -424.8, "PW6B95-D3(BJ)": -431.1, "PBE0-D3(BJ)": -431.9, "r²SCAN-D4": -452.5}, {"member": "Ir(EtCp) + NH3 → IrH(EtCp)(NH2) (EtCp is ethylcyclopentadienyl, C7H9) (Ir(EtCp) as a triplet)", "note": "Its own record has doubts.", "ωB97M-V": -293.6, "PW6B95-D3(BJ)": -293.9, "PBE0-D3(BJ)": -298.0, "r²SCAN-D4": -306.1}, {"member": "Ir(EtCp) + Si2H6 → Ir(EtCp)(SiH3)2 (EtCp is ethylcyclopentadienyl, C7H9) (Ir(EtCp) as a triplet)", "note": "Its own record has doubts.", "ωB97M-V": -356.4, "PW6B95-D3(BJ)": -354.3, "PBE0-D3(BJ)": -356.5, "r²SCAN-D4": -356.7}, {"member": "Ir(EtCp) + SiH2Cl2 → Ir(SiH2Cl)(EtCp)Cl (EtCp is ethylcyclopentadienyl, C7H9) (Ir(EtCp) as a triplet)", "note": "Its own record has doubts.", "ωB97M-V": -316.7, "PW6B95-D3(BJ)": -325.0, "PBE0-D3(BJ)": -328.9, "r²SCAN-D4": -328.5}, {"member": "Ir(EtCp) + SiH2Cl2 → IrH(SiHCl2)(EtCp) (EtCp is ethylcyclopentadienyl, C7H9) (Ir(EtCp) as a triplet)", "note": "Its own record has doubts.", "ωB97M-V": -359.1, "PW6B95-D3(BJ)": -359.2, "PBE0-D3(BJ)": -363.8, "r²SCAN-D4": -360.6}, {"member": "Ir(EtCp) + SiHCl3 → IrH(SiCl3)(EtCp) (EtCp is ethylcyclopentadienyl, C7H9) (Ir(EtCp) as a triplet)", "note": "Its own record has doubts.", "ωB97M-V": -361.7, "PW6B95-D3(BJ)": -362.4, "PBE0-D3(BJ)": -367.1, "r²SCAN-D4": -363.2}], "agreement": {"margin": 4.0, "all methods": {"on_each_member's_sign": {"agree": 16, "disagree": 0}, "on_each_pair's_order": {"agree": 113, "disagree": 0, "too_close_to_tell": 7}}, "PW6B95-D3(BJ) against ωB97M-V": {"on_each_member's_sign": {"agree": 16, "disagree": 0}, "on_each_pair's_order": {"agree": 116, "disagree": 0, "too_close_to_tell": 4}, "mean_difference": -1.55, "mean_absolute_difference_as_percent_of_the_mean_size": 0.9, "mean_absolute_difference_in_changes_between_members_as_percent_of_their_mean_size": 5.1}, "PBE0-D3(BJ) against ωB97M-V": {"on_each_member's_sign": {"agree": 16, "disagree": 0}, "on_each_pair's_order": {"agree": 116, "disagree": 0, "too_close_to_tell": 4}, "mean_difference": -4.9, "mean_absolute_difference_as_percent_of_the_mean_size": 1.4, "mean_absolute_difference_in_changes_between_members_as_percent_of_their_mean_size": 4.5}, "r²SCAN-D4 against ωB97M-V": {"on_each_member's_sign": {"agree": 16, "disagree": 0}, "on_each_pair's_order": {"agree": 113, "disagree": 0, "too_close_to_tell": 7}, "mean_difference": -9.01, "mean_absolute_difference_as_percent_of_the_mean_size": 2.8, "mean_absolute_difference_in_changes_between_members_as_percent_of_their_mean_size": 11.1}}}, {"quantity": "the enthalpy of the fastest path's highest saddle over the free reactants at 298 K, in kJ/mol", "methods_and_checks": ["Single points in def2-TZVPD in PySCF, on ωB97X-D3(BJ) structures (or in a few cases ωB97X-V's) that the learned potential OrbMol-v2 proposed, with harmonic thermal terms. Each is one reaction of free molecules in the gas, which was listed by rule, and the pair may react faster in another way. Against measurements on small molecules, ωB97M-V missed three of our five marks. Its reaction enthalpies are off by 7 kJ/mol on average (8%) in 27 cases with no transition metal, which passed, and by 20 (24%) in 14 with one, which missed. Its 16 rates of abstraction are off threefold on average, which passed. Its 12 other rates are off twentyfold, and their changes between like cases by 106%, which missed. The worst are its only two of transition metals: Ti(NMe2)4 with NH3 is ten million times too slow, for no known reason, and Fe(CO)4 with H2, which changes spin, 20,000 times too fast. Its 20 activation energies are off by 7 kJ/mol (42%), which missed. In that order CCSD(T), which lacks that Ti case, is off by 6%, 16%, elevenfold, eightfold and 21%. Four more cases have no calculated rate. Nearly all the rates are of silanes and germanes, and none is of Mo, W, Ru, Rh or Ir, nor of an exchange between centres, a silylation, an addition to an oxo or a transfer of O."], "members": [{"member": "Ir(EtCp) + CH3OH → IrH(CH3O)(EtCp) (EtCp is ethylcyclopentadienyl, C7H9) (Ir(EtCp) as a triplet)", "note": "Its own record has doubts.", "ωB97M-V": -64.7, "PW6B95-D3(BJ)": -70.8, "PBE0-D3(BJ)": -72.1, "r²SCAN-D4": -86.7}, {"member": "Ir(EtCp) + CH4 → IrH(EtCp)(CH3) (EtCp is ethylcyclopentadienyl, C7H9) (Ir(EtCp) as a triplet)", "note": "Its own record has doubts.", "ωB97M-V": -50.6, "PW6B95-D3(BJ)": -52.7, "PBE0-D3(BJ)": -57.2, "r²SCAN-D4": -55.3}, {"member": "Ir(EtCp) + H2O → IrH(EtCp)(OH) (EtCp is ethylcyclopentadienyl, C7H9) (Ir(EtCp) as a triplet)", "note": "Its own record has doubts.", "ωB97M-V": -54.6, "PW6B95-D3(BJ)": -60.7, "PBE0-D3(BJ)": -62.5, "r²SCAN-D4": -75.9}, {"member": "Ir(EtCp) + NH3 → IrH(EtCp)(NH2) (EtCp is ethylcyclopentadienyl, C7H9) (Ir(EtCp) as a triplet)", "note": "Its own record has doubts.", "ωB97M-V": -67.6, "PW6B95-D3(BJ)": -69.1, "PBE0-D3(BJ)": -79.0, "r²SCAN-D4": -89.2}], "agreement": {"margin": 4.0, "all methods": {"on_each_member's_sign": {"agree": 4, "disagree": 0}, "on_each_pair's_order": {"agree": 4, "disagree": 0, "too_close_to_tell": 2}}, "PW6B95-D3(BJ) against ωB97M-V": {"on_each_member's_sign": {"agree": 4, "disagree": 0}, "on_each_pair's_order": {"agree": 4, "disagree": 0, "too_close_to_tell": 2}, "mean_difference": -3.95, "mean_absolute_difference_as_percent_of_the_mean_size": 6.7, "mean_absolute_difference_in_changes_between_members_as_percent_of_their_mean_size": 29.1}, "PBE0-D3(BJ) against ωB97M-V": {"on_each_member's_sign": {"agree": 4, "disagree": 0}, "on_each_pair's_order": {"agree": 4, "disagree": 0, "too_close_to_tell": 2}, "mean_difference": -8.32, "mean_absolute_difference_as_percent_of_the_mean_size": 14.0, "mean_absolute_difference_in_changes_between_members_as_percent_of_their_mean_size": 24.4}, "r²SCAN-D4 against ωB97M-V": {"on_each_member's_sign": {"agree": 4, "disagree": 0}, "on_each_pair's_order": {"agree": 4, "disagree": 0, "too_close_to_tell": 2}, "mean_difference": -17.4, "mean_absolute_difference_as_percent_of_the_mean_size": 29.3, "mean_absolute_difference_in_changes_between_members_as_percent_of_their_mean_size": 85.4}}}]}